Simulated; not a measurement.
{"material": "P-1 In₄Sn₃O₁₂(001) on Pnma BaCu₂Se₂(001)", "family": "junctions of semiconductors and insulators", "design": {"substrate": "BaCu2Se2", "film": "In4Sn3O12", "fit": 1}, "method": "One abrupt interface between two stoichiometric slabs in vacuum, at 0 K, with the film strained to the substrate. Indices are on the axes of each space group's standard setting. Each crystal was relaxed beforehand in r²SCAN+rVV10 in VASP. The learned potential PET-MAD ranked its faces and endings, and with D3 chose the arrangement, and but for magnetic metals and some other magnets set the film's thinning and inner displacements and each slab's far face, which DFT holds as they are. r²SCAN+rVV10 in our DFT code (PAW, 480 eV, dipole correction) relaxed up to 6 Å on each side of the interface, and the same atoms of each slab alone, for up to three pairs of endings. The values are those of the pair with the highest work of separation less the cost of its two cuts, which is the potential's less what the bare slabs gain in DFT. Band edges are those of the unstrained bulk crystals in HSE06, plus any spin–orbit shift from r²SCAN in VASP, lined up by the atoms' potentials in each slab's middle, and followed to the interface along any field there.", "check_against_measurements": {"summary": "The valence offsets were compared with published measurements on 103 pairs, whatever face was measured, and the conduction offsets on 40, many of them derived from measured gaps. They were 0.91 and 0.93 eV off (root mean square). Half of the valence offsets were within 0.38 eV, but 19 missed by over 1 eV, and the worst by 3.9 eV. Sorted afterwards, those with a face that is said to be made neutral by a partly filled plane, or with a warning of a field, did no better than predicting no change, and those with a gap of over 6 eV were about 1.2 eV off. The work and the dipole are unchecked. About a fifth of the library was added after this comparison: most of its magnets, ordered alloys and semimetals, every crystal of over 24 atoms, and those with Pr, Nd or a noble gas.", "properties": {"valence offset": {"bar": "missed, with a mean error in a change of 0.92 eV, against a bar of 0.35 and 1.76 for predicting no change", "least_change_taken_as_resolved": "0.95 eV"}, "conduction offset": {"bar": "missed, with a mean error in a change of 0.70 eV, against a bar of 0.35 and 1.42 for predicting no change", "least_change_taken_as_resolved": "0.95 eV"}}}, "warnings": ["Only those faces of In₄Sn₃O₁₂ that have small cells were tried, so it may have one of lower energy.", "In₄Sn₃O₁₂ is an ordered cell, which stands for a crystal whose mixed atoms are usually disordered.", "Nothing tests how far the two crystals would react in time, or whether this interface could be grown. Other faces, endings or oxygen contents can give very different values."], "caution": "Some of these results are doubtful; see the notes after them.", "substrate": {"formula": "BaCu2Se2", "space_group": "Pnma", "lattice_lengths_A": [9.511, 4.175, 10.752], "face": "(001)", "cells_in_the_ending": 1, "outer_planes_before_relaxing": "BaSe, BaSe at 1.7 Å, Cu at 2.4 Å", "on_the_relaxed_bare_face": "each element's outermost atom lies at a depth of 0.0 Å for Se, 0.2 Å for Ba and 2.3 Å for Cu", "hse06_gap_eV": 1.69, "r2scan_rvv10_gap_without_spin_orbit_coupling_eV": 1.0, "spin_orbit_coupling_included": true, "bare_ionisation_energy_eV": 3.24, "bare_electron_affinity_eV": 1.55}, "film": {"formula": "In4Sn3O12", "space_group": "P-1", "lattice_lengths_A": [6.178, 6.266, 12.492], "face": "(001)", "cells_in_the_ending": 1, "outer_planes_before_relaxing": "InO₂, SnO at 0.7 Å, O at 1.5 Å, InO at 1.9 Å", "on_the_relaxed_bare_face": "each element's outermost atom lies at a depth of 0.0 Å for O, 0.4 Å for In and 1.2 Å for Sn", "note": "The lattice lengths are the unstrained crystal's, and the bare levels the strained film's.", "hse06_gap_eV": 2.78, "r2scan_rvv10_gap_without_spin_orbit_coupling_eV": 1.78, "spin_orbit_coupling_included": true, "bare_ionisation_energy_eV": 8.27, "bare_electron_affinity_eV": 5.49}, "fit": "2 cells of In₄Sn₃O₁₂(001) on 2 of BaCu₂Se₂(001), with [110] along [010], in 79.4 Å² and 252 atoms; the film is strained by +3.8% and +0.1% in the plane and −1.6% along its normal", "values": {"valence_offset_eV": -2.75, "conduction_offset_eV": -1.66, "work_of_separation_J_per_m2": 1.3, "shortest_distance_across_A": 2.54, "interface_dipole_eV": 2.28, "alignment": "staggered (type II), with the lower conduction edge in In₄Sn₃O₁₂ and the higher valence edge in BaCu₂Se₂"}, "standard_errors": {"work_of_separation_J_per_m2": 0.05, "valence_offset_eV": 0.23, "conduction_offset_eV": 0.23, "interface_dipole_eV": 1.01, "shortest_distance_across_A": 0.34}, "definitions": {"valence_offset_eV": "The film's valence edge less the substrate's.", "conduction_offset_eV": "The film's conduction edge less the substrate's.", "work_of_separation_J_per_m2": "The energy to part the interface into two relaxed slabs, with the film still strained.", "shortest_distance_across_A": "The shortest distance between an atom of the substrate and one of the film.", "interface_dipole_eV": "How far joining raises the film's levels against the substrate's, from where a common vacuum level puts them.", "standard_errors": "Rough allowances for tied endings, a field in a slab, charge in r²SCAN's bands or a semimetal's gap on the k-mesh. They aren't statistical, and leave out the method's own error."}, "search": ["the learned potential PET-MAD, with D3's dispersion, relaxed 126 placings of 9 pairs of endings, and has a work of separation of 1.43 J/m² for this one", "BaCu₂Se₂ ends, before relaxing and in one cell of its face, in BaSe, BaSe at 1.7 Å, Cu at 2.4 Å", "In₄Sn₃O₁₂ ends, before relaxing and in one cell of its face, in InO₂, SnO at 0.7 Å, O at 1.5 Å, InO at 1.9 Å"], "other_endings": ["in the same DFT with In₄Sn₃O₁₂ ending in SnO₂, InO at 0.6 Å, O at 1.4 Å, InO at 1.9 Å, which ranks 0.01 J/m² behind: valence offset −2.73 eV, conduction offset −1.64 eV, dipole +2.20 eV and work of separation 1.20 J/m², with a bare ionisation energy of 8.17 eV for In₄Sn₃O₁₂ and O–Ba nearest across (its joined cell's furthest atom, of Ba, moved 1.10 Å; less sure, for a field in a slab and charge in r²SCAN's own bands)", "in the same DFT with BaCu₂Se₂ ending in Cu, CuSe at 0.8 Å, CuSe at 1.6 Å, Cu at 2.4 Å, which ranks 0.02 J/m² behind: valence offset −2.51 eV, conduction offset −1.42 eV, dipole +0.30 eV and work of separation 1.27 J/m², with a bare ionisation energy of 5.46 eV for BaCu₂Se₂ and O–Cu nearest across (its joined cell's furthest atom, of Cu, moved 1.38 Å; less sure, for a field in a slab, charge in r²SCAN's own bands, states deep in a bare slab's gap, a rearranged joined cell and the start of a reaction or of mixing)", "another pair of endings ties with the first, in this ranking or in the potential's alone, so its values could have come first"], "bonding": "shortest distance across 2.54 Å (O–Ba, the film's atom first); contacts within 1.17 times their covalent radii and 0.7 Å of both atoms' shortest: O–Ba 10.1 per nm² at 2.54–2.94 Å, In–Se 1.3 per nm² at 2.56 Å, Sn–Se 1.3 per nm² at 2.70 Å", "structure": {"cell_A": [[8.351, 0.0, 0.0], [0.0, 9.511, 0.0], [0.0, 0.0, 64.0]], "symbols": "Cu Cu Se Se Cu Cu Se Ba Ba Se Cu Cu Se Se Cu Cu Se Ba Ba Se Cu Cu Se Se Cu Cu Se Ba Ba Se Cu Cu Se Se Cu Cu Se Ba Ba Se Cu Cu Se Se Cu Cu Se Ba Ba Se Cu Cu Se Se Cu Cu Se Ba Ba Se Cu Cu Se Se Cu Cu Se Ba Ba Se Cu Cu Se Se Cu Cu Se Ba Ba Se Cu Cu Se Se Cu Cu Se Ba Ba Se Cu Cu Se Se Cu Cu Se Ba Ba Se O O In Sn O O In O O Sn O O In O In O Sn O O O O Sn O In O In O O Sn O O In O O Sn In O O O O In Sn O O In O O Sn O O In O In O Sn O O O O Sn O In O In O O Sn O O In O O Sn In O O O O In Sn O O In O O Sn O O In O In O Sn O O O O Sn O In O In O O Sn O O In O O Sn In O O O O In Sn O O In O O Sn O O In O In O Sn O O O O Sn O In O In O O Sn O O In O O Sn In O O", "substrate_atoms": 100, "positions_from_the_learned_potential_A": [[1.07, 4.25, 7.02], [3.13, 1.03, 7.66], [3.15, 3.13, 6.83], [1.04, 6.39, 8.02], [1.05, 8.76, 8.45], [3.13, 5.44, 8.7], [3.13, 9.28, 9.54], [1.05, 2.59, 9.64], [1.04, 7.14, 11.19], [3.13, 4.59, 11.2], [3.13, 0.52, 11.86], [1.04, 4.02, 12.59], [1.04, 1.51, 12.64], [3.13, 8.0, 13.48], [3.13, 5.49, 13.52], [1.04, 8.99, 14.25], [1.04, 4.96, 14.88], [3.13, 2.3, 14.96], [3.13, 7.05, 16.53], [1.04, 0.21, 16.61], [1.04, 4.23, 17.24], [3.13, 0.74, 17.97], [3.13, 3.24, 18.01], [1.04, 6.27, 18.85], [1.04, 8.77, 18.9], [3.13, 5.28, 19.63], [3.13, 9.3, 20.25], [1.04, 2.46, 20.34], [1.04, 7.21, 21.9], [3.13, 4.55, 21.99], [3.13, 0.52, 22.61], [1.04, 4.02, 23.34], [1.04, 1.51, 23.39], [3.13, 8.0, 24.23], [3.13, 5.49, 24.27], [1.04, 8.99, 25.01], [1.04, 4.96, 25.63], [3.13, 2.3, 25.71], [3.16, 7.13, 27.22], [1.03, 0.24, 27.35], [1.01, 4.11, 28.03], [3.15, 0.69, 28.72], [3.11, 3.12, 28.68], [1.03, 6.27, 29.37], [1.05, 8.78, 29.63], [3.2, 5.24, 29.82], [3.07, 9.45, 31.04], [0.76, 2.32, 32.34], [1.31, 6.91, 32.36], [3.14, 4.31, 32.0], [5.24, 4.25, 7.02], [7.31, 1.03, 7.66], [7.33, 3.13, 6.83], [5.21, 6.39, 8.02], [5.22, 8.76, 8.45], [7.3, 5.44, 8.7], [7.31, 9.28, 9.54], [5.22, 2.59, 9.64], [5.22, 7.14, 11.19], [7.31, 4.59, 11.2], [7.31, 0.52, 11.86], [5.22, 4.02, 12.59], [5.22, 1.51, 12.64], [7.31, 8.0, 13.48], [7.31, 5.49, 13.52], [5.22, 8.99, 14.25], [5.22, 4.96, 14.88], [7.31, 2.3, 14.96], [7.31, 7.05, 16.53], [5.22, 0.21, 16.61], [5.22, 4.23, 17.24], [7.31, 0.74, 17.97], [7.31, 3.24, 18.01], [5.22, 6.27, 18.85], [5.22, 8.77, 18.9], [7.31, 5.28, 19.63], [7.31, 9.3, 20.25], [5.22, 2.46, 20.34], [5.22, 7.21, 21.9], [7.31, 4.55, 21.99], [7.31, 0.52, 22.61], [5.22, 4.02, 23.34], [5.22, 1.51, 23.39], [7.31, 8.0, 24.23], [7.31, 5.49, 24.27], [5.22, 8.99, 25.01], [5.22, 4.96, 25.63], [7.31, 2.3, 25.71], [7.3, 7.1, 27.23], [5.24, 0.25, 27.35], [5.2, 4.16, 28.14], [7.33, 0.75, 28.8], [7.29, 3.2, 28.96], [5.27, 6.37, 29.48], [5.23, 8.84, 29.67], [7.31, 5.28, 30.33], [7.37, 9.19, 31.04], [5.38, 2.17, 31.87], [4.93, 7.21, 32.54], [7.17, 4.87, 32.76], [3.1, 1.14, 57.17], [5.95, 0.14, 56.87], [2.52, 2.98, 56.75], [7.39, 1.23, 55.97], [0.2, 9.12, 56.39], [0.3, 2.8, 55.85], [8.29, 5.12, 55.58], [5.76, 1.95, 54.99], [3.02, 2.71, 54.68], [0.63, 8.45, 54.49], [2.4, 9.42, 54.16], [8.04, 0.77, 54.01], [1.16, 2.43, 53.74], [0.77, 4.55, 53.55], [6.32, 1.21, 52.71], [0.9, 7.77, 52.57], [7.36, 4.58, 52.24], [2.34, 1.78, 52.12], [7.91, 2.62, 52.06], [7.42, 0.03, 51.14], [4.64, 0.88, 51.09], [7.96, 7.58, 51.0], [1.98, 9.22, 50.56], [0.62, 1.44, 50.46], [2.0, 2.87, 49.73], [5.84, 0.31, 49.44], [7.34, 1.9, 49.15], [0.46, 7.48, 49.09], [6.44, 3.69, 48.67], [8.17, 4.79, 48.29], [1.26, 0.68, 48.07], [2.85, 2.25, 47.86], [6.76, 9.22, 47.56], [6.79, 2.89, 46.79], [8.0, 1.14, 46.78], [0.61, 4.53, 46.28], [1.17, 2.5, 46.11], [8.02, 6.52, 46.1], [6.44, 0.84, 45.22], [0.76, 0.1, 45.22], [1.32, 7.58, 45.05], [2.28, 1.46, 44.54], [7.67, 4.47, 44.53], [7.7, 7.65, 43.77], [7.43, 0.36, 43.46], [0.67, 1.93, 43.25], [6.28, 2.56, 43.03], [8.01, 3.67, 42.66], [5.65, 9.39, 42.23], [2.94, 0.7, 42.18], [0.26, 7.04, 41.89], [8.28, 9.24, 41.59], [1.31, 1.17, 40.87], [8.3, 2.89, 40.77], [6.5, 9.29, 40.33], [5.64, 1.73, 40.24], [2.86, 2.57, 40.18], [2.35, 9.5, 39.2], [7.94, 0.84, 39.2], [7.1, 2.78, 39.11], [1.04, 4.37, 38.71], [3.97, 1.39, 38.7], [1.12, 7.59, 37.79], [0.76, 0.22, 37.58], [2.29, 1.89, 37.31], [7.88, 2.68, 37.14], [1.29, 3.66, 36.81], [7.21, 0.02, 36.58], [0.36, 5.35, 36.25], [6.16, 2.19, 35.83], [1.57, 9.43, 35.44], [1.7, 2.92, 34.86], [2.94, 1.37, 35.4], [7.77, 9.19, 34.59], [0.23, 7.31, 34.62], [7.14, 1.53, 34.03], [7.28, 5.9, 57.17], [1.78, 4.89, 56.87], [6.7, 7.73, 56.75], [3.22, 5.99, 55.97], [4.38, 4.36, 56.39], [4.47, 7.55, 55.85], [4.12, 0.36, 55.58], [1.58, 6.71, 54.99], [7.19, 7.47, 54.68], [4.81, 3.69, 54.49], [6.58, 4.66, 54.16], [3.87, 5.53, 54.01], [5.33, 7.18, 53.74], [4.94, 9.31, 53.55], [2.15, 5.97, 52.71], [5.08, 3.01, 52.57], [3.18, 9.34, 52.24], [6.51, 6.53, 52.12], [3.73, 7.38, 52.06], [3.24, 4.79, 51.14], [0.47, 5.63, 51.09], [3.78, 2.83, 51.0], [6.16, 4.46, 50.56], [4.79, 6.19, 50.46], [6.18, 7.62, 49.73], [1.67, 5.07, 49.44], [3.16, 6.65, 49.15], [4.63, 2.72, 49.09], [2.27, 8.45, 48.67], [4.0, 0.04, 48.29], [5.44, 5.43, 48.07], [7.03, 7.0, 47.86], [2.58, 4.46, 47.56], [2.61, 7.65, 46.79], [3.83, 5.9, 46.78], [4.79, 9.29, 46.28], [5.35, 7.25, 46.11], [3.84, 1.76, 46.1], [2.27, 5.59, 45.22], [4.94, 4.86, 45.22], [5.5, 2.83, 45.05], [6.45, 6.22, 44.54], [3.5, 9.23, 44.53], [3.52, 2.9, 43.77], [3.25, 5.11, 43.46], [4.85, 6.68, 43.25], [2.11, 7.32, 43.03], [3.84, 8.42, 42.66], [1.47, 4.63, 42.23], [7.12, 5.46, 42.18], [4.44, 2.29, 41.89], [4.1, 4.49, 41.59], [5.49, 5.92, 40.87], [4.12, 7.65, 40.77], [2.32, 4.53, 40.33], [1.47, 6.48, 40.24], [7.04, 7.33, 40.18], [6.51, 4.74, 39.19], [3.74, 5.58, 39.19], [2.92, 7.54, 39.14], [5.23, 9.12, 38.73], [8.11, 6.15, 38.65], [5.3, 2.78, 37.77], [4.92, 4.94, 37.58], [6.48, 6.6, 37.21], [3.73, 7.44, 37.22], [5.5, 8.38, 36.84], [3.02, 4.72, 36.52], [4.56, 0.56, 36.25], [2.01, 6.94, 35.95], [5.68, 4.55, 35.57], [5.97, 7.75, 34.86], [7.09, 6.0, 35.22], [3.66, 4.46, 34.52], [4.38, 2.4, 34.42], [3.12, 6.54, 34.27]], "relaxed_positions_A": [[1.07, 4.25, 7.02], [3.13, 1.03, 7.66], [3.15, 3.13, 6.83], [1.04, 6.39, 8.02], [1.05, 8.76, 8.45], [3.13, 5.44, 8.7], [3.13, 9.28, 9.54], [1.05, 2.59, 9.64], [1.04, 7.14, 11.19], [3.13, 4.59, 11.2], [3.13, 0.52, 11.86], [1.04, 4.02, 12.59], [1.04, 1.51, 12.64], [3.13, 8.0, 13.48], [3.13, 5.49, 13.52], [1.04, 8.99, 14.25], [1.04, 4.96, 14.88], [3.13, 2.3, 14.96], [3.13, 7.05, 16.53], [1.04, 0.21, 16.61], [1.04, 4.23, 17.24], [3.13, 0.74, 17.97], [3.13, 3.24, 18.01], [1.04, 6.27, 18.85], [1.04, 8.77, 18.9], [3.13, 5.28, 19.63], [3.13, 9.3, 20.25], [1.04, 2.46, 20.34], [1.04, 7.21, 21.9], [3.13, 4.55, 21.99], [3.13, 0.52, 22.61], [1.04, 4.02, 23.34], [1.04, 1.51, 23.39], [3.13, 8.0, 24.23], [3.13, 5.49, 24.27], [1.04, 8.99, 25.01], [1.04, 4.96, 25.63], [3.13, 2.3, 25.71], [3.15, 7.12, 27.21], [1.03, 0.23, 27.35], [1.05, 4.13, 28.07], [3.13, 0.67, 28.78], [3.14, 3.09, 28.69], [1.02, 6.28, 29.4], [1.04, 8.84, 29.64], [3.19, 5.22, 29.81], [3.06, 9.43, 31.09], [0.74, 2.32, 32.26], [1.3, 6.92, 32.37], [3.12, 4.33, 32.01], [5.24, 4.25, 7.02], [7.31, 1.03, 7.66], [7.33, 3.13, 6.83], [5.21, 6.39, 8.02], [5.22, 8.76, 8.45], [7.3, 5.44, 8.7], [7.31, 9.28, 9.54], [5.22, 2.59, 9.64], [5.22, 7.14, 11.19], [7.31, 4.59, 11.2], [7.31, 0.52, 11.86], [5.22, 4.02, 12.59], [5.22, 1.51, 12.64], [7.31, 8.0, 13.48], [7.31, 5.49, 13.52], [5.22, 8.99, 14.25], [5.22, 4.96, 14.88], [7.31, 2.3, 14.96], [7.31, 7.05, 16.53], [5.22, 0.21, 16.61], [5.22, 4.23, 17.24], [7.31, 0.74, 17.97], [7.31, 3.24, 18.01], [5.22, 6.27, 18.85], [5.22, 8.77, 18.9], [7.31, 5.28, 19.63], [7.31, 9.3, 20.25], [5.22, 2.46, 20.34], [5.22, 7.21, 21.9], [7.31, 4.55, 21.99], [7.31, 0.52, 22.61], [5.22, 4.02, 23.34], [5.22, 1.51, 23.39], [7.31, 8.0, 24.23], [7.31, 5.49, 24.27], [5.22, 8.99, 25.01], [5.22, 4.96, 25.63], [7.31, 2.3, 25.71], [7.3, 7.09, 27.22], [5.24, 0.24, 27.36], [5.23, 4.16, 28.17], [7.32, 0.7, 28.85], [7.32, 3.16, 28.97], [5.26, 6.37, 29.49], [5.22, 8.86, 29.65], [7.29, 5.24, 30.28], [7.36, 9.15, 31.12], [5.36, 2.2, 31.78], [4.93, 7.19, 32.53], [7.17, 4.88, 32.74], [3.12, 1.13, 57.17], [5.97, 0.13, 56.87], [2.54, 2.97, 56.75], [7.41, 1.23, 55.97], [0.22, 9.11, 56.38], [0.31, 2.79, 55.85], [8.31, 5.11, 55.58], [5.77, 1.95, 54.98], [3.03, 2.71, 54.68], [0.65, 8.44, 54.49], [2.42, 9.41, 54.16], [8.06, 0.76, 54.0], [1.17, 2.42, 53.74], [0.78, 4.54, 53.55], [6.34, 1.2, 52.7], [0.92, 7.76, 52.57], [7.37, 4.58, 52.24], [2.35, 1.77, 52.12], [7.92, 2.61, 52.06], [7.43, 0.03, 51.14], [4.66, 0.87, 51.08], [7.97, 7.57, 50.99], [2.0, 9.21, 50.55], [0.63, 1.43, 50.45], [2.02, 2.86, 49.73], [5.86, 0.31, 49.43], [7.35, 1.89, 49.15], [0.48, 7.47, 49.09], [6.46, 3.68, 48.66], [8.19, 4.79, 48.29], [1.28, 0.67, 48.07], [2.87, 2.24, 47.86], [6.78, 9.21, 47.56], [6.8, 2.88, 46.79], [8.02, 1.14, 46.78], [0.63, 4.52, 46.27], [1.19, 2.49, 46.1], [8.03, 6.51, 46.1], [6.46, 0.83, 45.22], [0.78, 0.1, 45.22], [1.34, 7.57, 45.05], [2.29, 1.45, 44.54], [7.69, 4.46, 44.53], [7.71, 7.64, 43.76], [7.45, 0.35, 43.46], [0.69, 1.92, 43.25], [6.3, 2.56, 43.03], [8.03, 3.66, 42.66], [5.66, 9.38, 42.23], [2.96, 0.7, 42.17], [0.28, 7.03, 41.89], [8.29, 9.24, 41.59], [1.33, 1.16, 40.87], [8.32, 2.89, 40.77], [6.51, 9.28, 40.33], [5.66, 1.72, 40.24], [2.88, 2.56, 40.18], [2.36, 9.5, 39.23], [7.95, 0.83, 39.2], [7.1, 2.78, 39.1], [1.04, 4.35, 38.73], [3.97, 1.38, 38.64], [1.12, 7.59, 37.81], [0.75, 0.22, 37.56], [2.28, 1.87, 37.29], [7.88, 2.68, 37.15], [1.29, 3.65, 36.8], [7.21, 0.03, 36.56], [0.34, 5.36, 36.29], [6.16, 2.22, 35.8], [1.58, 9.38, 35.46], [1.7, 2.92, 34.86], [2.92, 1.34, 35.36], [7.74, 9.19, 34.55], [0.2, 7.31, 34.63], [7.14, 1.56, 34.03], [7.3, 5.89, 57.17], [1.79, 4.89, 56.87], [6.72, 7.73, 56.75], [3.23, 5.98, 55.97], [4.39, 4.36, 56.38], [4.49, 7.55, 55.85], [4.13, 0.35, 55.58], [1.6, 6.7, 54.98], [7.21, 7.46, 54.68], [4.83, 3.68, 54.49], [6.59, 4.66, 54.16], [3.89, 5.52, 54.0], [5.35, 7.17, 53.74], [4.96, 9.3, 53.55], [2.16, 5.96, 52.7], [5.09, 3.01, 52.57], [3.2, 9.33, 52.24], [6.53, 6.52, 52.12], [3.75, 7.37, 52.06], [3.26, 4.78, 51.14], [0.48, 5.63, 51.08], [3.8, 2.82, 50.99], [6.17, 4.46, 50.55], [4.81, 6.18, 50.45], [6.2, 7.62, 49.73], [1.68, 5.06, 49.43], [3.18, 6.65, 49.15], [4.65, 2.72, 49.09], [2.28, 8.44, 48.66], [4.01, 0.03, 48.29], [5.45, 5.43, 48.07], [7.04, 6.99, 47.86], [2.6, 4.45, 47.56], [2.63, 7.64, 46.79], [3.84, 5.89, 46.78], [4.8, 9.28, 46.27], [5.36, 7.25, 46.1], [3.86, 1.76, 46.1], [2.28, 5.59, 45.22], [4.95, 4.85, 45.22], [5.51, 2.82, 45.05], [6.47, 6.21, 44.54], [3.51, 9.22, 44.53], [3.54, 2.89, 43.76], [3.27, 5.11, 43.46], [4.86, 6.67, 43.25], [2.12, 7.31, 43.03], [3.86, 8.41, 42.66], [1.49, 4.63, 42.23], [7.14, 5.45, 42.17], [4.45, 2.28, 41.89], [4.12, 4.48, 41.59], [5.5, 5.92, 40.87], [4.14, 7.64, 40.77], [2.34, 4.52, 40.33], [1.48, 6.47, 40.24], [7.05, 7.32, 40.18], [6.53, 4.74, 39.22], [3.76, 5.57, 39.2], [2.92, 7.54, 39.13], [5.25, 9.09, 38.74], [8.11, 6.14, 38.61], [5.32, 2.79, 37.79], [4.92, 4.94, 37.58], [6.46, 6.6, 37.21], [3.73, 7.44, 37.22], [5.5, 8.39, 36.83], [3.02, 4.72, 36.54], [4.53, 0.59, 36.33], [1.99, 6.98, 35.94], [5.67, 4.53, 35.58], [5.94, 7.76, 34.87], [7.08, 5.98, 35.21], [3.63, 4.44, 34.52], [4.38, 2.38, 34.42], [3.11, 6.53, 34.29]], "largest_force_eV_per_A": 0.044}, "notes_on_the_results": {"warnings": ["The slab of BaCu₂Se₂ carries a field, by which its levels are put 0.51 eV higher at the interface than in its middle. The values are less sure for that.", "The slab of In₄Sn₃O₁₂ carries a field, by which its levels are put 0.15 eV lower at the interface than in its middle. The values are less sure for that.", "In r²SCAN's narrower gaps the two crystals' bands overlap, so charge that passes between them may make the offsets too small.", "The joined cell has rearranged, moving an atom of Ba in BaCu₂Se₂ by 1.2 Å, and another search could end elsewhere."]}, "run_times": ["structure search with the learned potential PET-MAD and D3 (252 atoms): 1,265 s on 16 vCPUs (Intel Xeon).", "r²SCAN+rVV10 potentials and edges of a bulk crystal in our DFT code, 2 runs (20 to 38 atoms): 10 to 14 s each on 16 vCPUs (AMD EPYC).", "HSE06 band edges of a bulk crystal in our DFT code, 2 runs (20 to 38 atoms): 17 to 23 s each on 60 vCPUs (AMD EPYC).", "r²SCAN+rVV10 relaxation of a slab in our DFT code, 7 runs (100 to 252 atoms): 119 to 1,580 s each on 16 vCPUs (AMD EPYC, Intel Xeon).", "r²SCAN+rVV10 single point of a slab in our DFT code, 3 runs (252 atoms): 397 to 665 s each on 60 vCPUs (AMD EPYC).", "r²SCAN+rVV10 single point of a slab in our DFT code, 4 runs (100 to 152 atoms): 132 to 173 s each on 16 vCPUs (AMD EPYC)."]}